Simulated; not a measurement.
{"formula": "Fr4HgP2", "space_group": "R-3m", "property": "orbital make-up of the electronic states", "method": {"name": "r²SCAN+rVV10, with Löwdin's projections of the states", "program": "our DFT code", "known_error": "In our tests on 61 crystals, our DFT code and VASP agreed within 0.05 eV on a centre and 1 point on a share nine times in ten, but another choice of orbitals often changes a share by 10 to 60% of itself, and typically moves a centre by 0.1 eV, or by 0.3 for an early metal's d and 0.7 for a metal's p."}, "notes": ["Our DFT code projects the states on free atoms' orbitals, made orthogonal by Löwdin's method, and our own script averages over energy, so counts and shares are approximate.", "A shell's centre is the mean energy of the middle 80% of its filled states, over all its element's atoms, and its marks are the means around their 10% and 90% points. Its count includes its share of the bonds, so a formally empty shell has one too.", "Energies are from the valence-band top, and states are counted down to −17 eV. A shell may have gaps between its marks, so its centre is a mean and needn't be a level. Weight in a distant band can pull a mark far out, and the centre too.", "The shares of the highest filled and the lowest empty state are means over any states that are degenerate with them. Those within 0.3 eV can differ, since a flatter band nearby can outweigh that state.", "These states are calculated without spin–orbit coupling, which would split Hg 5d.", "The remaining notes are on the crystal's structure and ground state.", "Nearly all the compounds of Fr from which the hull is built are copies of like elements' compounds, so a missing competing phase is likelier than usual.", "Without spin–orbit coupling, a narrow gap in r²SCAN+rVV10 of a compound of Sb, Te, Hg or Tl can be too wide as well as too narrow."], "caution": "Some of these results are doubtful; see the notes after them.", "structure": {"cell": {"a": 6.241, "c": 28.419}, "sites": [["Fr", "6c", 0, 0, 0.2084], ["Fr", "6c", 0, 0, 0.3797], ["Hg", "3a", 0, 0, 0], ["P", "6c", 0, 0, 0.0842]], "relaxed_in": "r²SCAN+rVV10", "starting_structure": "a guess, made by putting other elements into another crystal's structure, with its cell estimated from like compounds, by learned potentials and a fit to DFT's volumes"}, "values": {"filled_shells": {"Hg 5d": {"electrons_per_atom": 9.9, "centre_eV": -7.25, "lower_mark_eV": -8.4, "upper_mark_eV": -6.8}, "P 3p": {"electrons_per_atom": 4.6, "centre_eV": -0.99, "lower_mark_eV": -3.8, "upper_mark_eV": -0.3}}, "shares_within_0.3_eV_of_the_valence_band_top_percent": {"P 3p": 86, "Hg 5d": 2, "the rest": 12}, "shares_within_0.3_eV_of_the_conduction_band_bottom_percent": {"P 3p": 7, "Hg 5d": 2, "the rest": 91}, "shares_of_the_highest_filled_state_percent": {"P 3p": 91, "Hg 5d": 2, "the rest": 7}, "shares_of_the_lowest_empty_state_percent": {"P 3p": 2, "Hg 5d": 2, "the rest": 96}}, "ground_state": {"method": "r²SCAN+rVV10", "program": "our DFT code", "energy_above_hull_meV_per_atom": 0, "magnetic_order": "none"}, "notes_on_the_results": {"notes": ["The rest of the states lies in shells that aren't named, such as most elements' outer s, or in no orbital, as between the atoms. At the conduction-band bottom it is so large that the named shells are a poor description. Most metals' empty p shells aren't projected on, so their neighbours' counts and shares take in part of that weight."]}, "run_times": {"this_property": ["Our DFT code, r²SCAN+rVV10 single point with density of states (7 atoms, 6×6×6 k-mesh, 11×11×11 k-mesh for the density of states): 64 s on 16 vCPUs (Intel Xeon)."]}}